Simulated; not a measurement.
{"formula": "Y7Co2Se2", "space_group": "Imm2", "property": "plasma frequency and Fermi velocity", "method": {"name": "r²SCAN", "program": "The DFT code and BoltzTraP2 26.3.1", "known_error": "In our tests on 28 metals, its plasma frequencies missed the measured ones by 13% in the median and were mostly too high, most of all in the magnets Fe and FeSn, at 1.7 and 2.6 times the measured."}, "notes": ["BoltzTraP2 interpolated the bands from 574 irreducible k-points. The sums over the Fermi surface are at 300 K, without spin–orbit coupling. The plasma frequency is Drude's, unscreened. All electrons are taken to have one mean free path λ, which isn't calculated. Correlations that make electrons heavier are left out.", "These are the figures of the magnetic order that is given, and can change much with that order.", "The remaining notes are on the crystal's structure and ground state.", "r²SCAN can give a metal moments that are too large, or that the real one lacks, and can choose the wrong order."], "values": {"plasma_frequency_eV": 1.06, "rms_fermi_velocity_1e5_m_per_s": 1.3, "resistivity_times_mean_free_path_1e-16_ohm_m2": 64.8, "lowest_plasma_frequency_eV": 0.48, "highest_plasma_frequency_eV": 1.55, "resistivity_times_mean_free_path_along_best_axis_1e-16_ohm_m2": 34.6, "resistivity_times_mean_free_path_along_worst_axis_1e-16_ohm_m2": 212}, "structure": {"cell": {"a": 3.786, "b": 15.473, "c": 9.356}, "sites": [["Y", "2a", 0, 0, 0], ["Y", "4d", 0, 0.1226, 0.4017], ["Y", "4d", 0, 0.3126, 0.609], ["Y", "4d", 0, 0.3641, 0.2515], ["Co", "4d", 0, 0.2415, 0.9007], ["Se", "2a", 0, 0, 0.6514], ["Se", "2b", 0, 0.5, 0.7481]], "relaxed_in": "r²SCAN", "starting_structure": "a guess, made by putting other elements into a known structure and scaling its cell"}, "ground_state": {"method": "r²SCAN", "program": "dft", "energy_above_hull_meV_per_atom": 32, "magnetic_order": "antiferromagnetic"}, "notes_on_the_results": {"notes": ["The plasma frequency is 1.55 eV along a, 0.86 along c and 0.48 along b, with a root mean square of 1.06. On their own k-mesh, these sums have 0.63 states per eV and atom at the Fermi level.", "The resistivity times λ is 34.6 × 10⁻¹⁶ Ω m² along a, 79.2 along c and 212 along b, with a harmonic mean of 64.8."]}, "run_times": {"this_property": ["r²SCAN single point with band energies, 5 runs (11 atoms, 320 k-points, spin-polarised): from 93 s (bands at 85 k-points) to 2.6 min (bands at 320 k-points) on 16 vCPUs (AMD EPYC), summing to 11 min.", "BoltzTraP2, band interpolation and Boltzmann transport, 3 runs (11 atoms, 14 bands): from 4 s (85 irreducible k-points) to 5 s (574 irreducible k-points) on 4 vCPUs (Intel Xeon), summing to 13 s.", "Together these used 2.9 vCPU-hours."]}}